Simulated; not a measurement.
{"formula": "Ti6InAl5", "space_group": "Immm", "property": "plasma frequency and Fermi velocity", "method": {"name": "r²SCAN", "program": "The DFT code and BoltzTraP2 26.3.1", "known_error": "In our tests on 28 metals, its plasma frequencies missed the measured ones by 13% in the median and were mostly too high, most of all in the magnets Fe and FeSn, at 1.7 and 2.6 times the measured."}, "notes": ["BoltzTraP2 interpolated the bands from 1258 irreducible k-points. The sums over the Fermi surface are at 300 K, without spin–orbit coupling. The plasma frequency is Drude's, unscreened. All electrons are taken to have one mean free path λ, which isn't calculated. Correlations that make electrons heavier are left out.", "These are the figures of the magnetic order that is given, and can change much with that order."], "caution": "The crystal's structure or ground state is in some doubt; see the notes after the results.", "structure": {"cell": {"a": 4.01, "b": 8.248, "c": 12.012}, "sites": [["Ti", "4g", 0, 0.2634, 0], ["Ti", "8l", 0, 0.241, 0.3316], ["In", "2b", 0, 0.5, 0.5], ["Al", "2c", 0.5, 0.5, 0], ["Al", "4i", 0, 0, 0.1686], ["Al", "4j", 0.5, 0, 0.3305]], "relaxed_in": "r²SCAN", "starting_structure": "a guess, made by putting other elements into another crystal's structure, and relaxing or resizing it with learned potentials"}, "values": {"plasma_frequency_eV": 3.54, "rms_fermi_velocity_1e5_m_per_s": 3.34, "resistivity_times_mean_free_path_1e-16_ohm_m2": 13.9, "lowest_plasma_frequency_eV": 2.64, "highest_plasma_frequency_eV": 4.04, "resistivity_times_mean_free_path_along_best_axis_1e-16_ohm_m2": 10.9, "resistivity_times_mean_free_path_along_worst_axis_1e-16_ohm_m2": 23.4}, "ground_state": {"method": "r²SCAN", "program": "dft", "energy_above_hull_meV_per_atom": 5, "magnetic_order": "antiferromagnetic", "kind_of_order_is_decided_in_this_method": false}, "notes_on_the_results": {"notes": ["The plasma frequency is 4.04 eV along a, 3.79 along c and 2.64 along b, with a root mean square of 3.54. On their own k-mesh, these sums have 0.71 states per eV and atom at the Fermi level.", "The resistivity times λ is 10.9 × 10⁻¹⁶ Ω m² along a, 12.4 along c and 23.4 along b, with a harmonic mean of 13.9.", "The remaining notes are on the crystal's structure and ground state.", "The magnetic order is undecided, since the lowest states are too close to rank with confidence. Only some starts reach its moments, and DFT often gives such a metal moments that the real one lacks, so this one's may not be real."]}, "run_times": {"this_property": ["r²SCAN single point with band energies, 8 runs (12 atoms, 432 k-points, spin-polarised): from 31 s (bands at 76 k-points) to 86 s (bands at 629 k-points) on 16 vCPUs (AMD EPYC), summing to 8.1 min.", "BoltzTraP2, band interpolation and Boltzmann transport, 4 runs (12 atoms, 16 bands): from 4 s (76 irreducible k-points) to 13 s (1,258 irreducible k-points) on 4 vCPUs, summing to 26 s.", "Together these used 2.2 vCPU-hours."]}}